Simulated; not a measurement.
{"formula": "Ti4IrS8", "space_group": "C2/m", "property": "Bader charges", "method": {"name": "r²SCAN, with Bader's analysis of the density", "program": "our DFT code", "known_error": "In our tests on over 100 crystals, our DFT code's and VASP's mean charges of an element differed by 0.01 e in the median, and by about 0.3 e at most, in perchlorates, where our DFT code's match a calculation with all the electrons."}, "notes": ["Sites are numbered by element in the order of the structure's list, and are given only where an element's atoms differ by 0.05 e or more.", "A Bader charge is not an oxidation state: in a salt it's usually smaller, and in an alloy it also counts how the atoms share the space.", "Our own script averages the atoms' charges, and gives any maximum of the density on a bond between two like atoms of a non-metal or metalloid to those atoms.", "Electrons between the atoms, as in an electride, count as an atom's unless the density has a maximum there.", "The values leave out spin–orbit coupling."], "values": {"mean_charges_e": {"Ti": 1.75, "Ir": 0.54, "S": -0.94}, "charges_of_unlike_sites_e": {"S1": -0.94, "S2": -0.98, "S3": -0.93}, "mean_basin_volumes_Å3": {"Ti": 9.0, "Ir": 15.6, "S": 22.2}}, "structure": {"cell": {"a": 11.356, "b": 6.851, "c": 8.109, "beta": 133.44}, "sites": [["Ti", "4g", 0, 0.2647, 0], ["Ti", "4i", 0.2646, 0, 0.5089], ["Ir", "2c", 0, 0, 0.5], ["S", "4i", 0.0298, 0, 0.825], ["S", "4i", 0.4525, 0, 0.166], ["S", "8j", 0.2057, 0.2435, 0.6684]], "relaxed_in": "r²SCAN", "starting_structure": "a guess, made by putting other elements into another crystal's structure, and relaxing or resizing it with learned potentials"}, "ground_state": {"method": "r²SCAN", "program": "our DFT code", "energy_above_hull_meV_per_atom": 8, "magnetic_order": "none"}, "run_times": {"this_property": ["Our DFT code, r²SCAN single point with Bader charges (13 atoms, 360 k-points): 13 s on 16 vCPUs (AMD EPYC)."]}}